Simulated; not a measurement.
{"series": "Competing phases: a (hkl) superlattice of anatase TiO₂ and GeO₂, with 2 and 1 planes of cations in turn, stress-free", "what_changes": "the layers' plane", "about": "These values are gathered from the members' own records, and the series may have further members that aren't given here. A pair of members is compared in the methods that have both. The methods disagree on it if two put it in opposite orders, each by more than any stated margin, and it's otherwise too close to tell if one is within that margin. Signs are counted likewise. A percentage is null where the mean size is within the margin. Agreement between methods doesn't show that they're right.", "quantities": [{"quantity": "its energy over the compounds into which it could split, in meV per formula unit", "methods_and_checks": ["DFT in VASP at 0 K, in small ordered cells, from structures that the learned potential PET-MAD proposed. Each functional has its own relaxations, but for HSE06, which is on the r²SCAN+rVV10 structures. For such cells it has no check against measurements."], "members": [{"member": "(001)", "r²SCAN+rVV10": 143.4, "PBEsol": 106.0, "LDA": 124.6, "HSE06": 114.6}, {"member": "(100)", "r²SCAN+rVV10": 130.0, "PBEsol": 93.6, "LDA": 114.2, "HSE06": 101.0}], "agreement": {"margin": 1.5, "all methods": {"on_each_member's_sign": {"agree": 2, "disagree": 0}, "on_each_pair's_order": {"agree": 1, "disagree": 0}}, "PBEsol against r²SCAN+rVV10": {"on_each_member's_sign": {"agree": 2, "disagree": 0}, "on_each_pair's_order": {"agree": 1, "disagree": 0}, "mean_difference": -36.9, "mean_absolute_difference_as_percent_of_the_mean_size": 27.0, "mean_absolute_difference_in_changes_between_members_as_percent_of_their_mean_size": 7.5}, "LDA against r²SCAN+rVV10": {"on_each_member's_sign": {"agree": 2, "disagree": 0}, "on_each_pair's_order": {"agree": 1, "disagree": 0}, "mean_difference": -17.3, "mean_absolute_difference_as_percent_of_the_mean_size": 12.7, "mean_absolute_difference_in_changes_between_members_as_percent_of_their_mean_size": 22.4}, "HSE06 against r²SCAN+rVV10": {"on_each_member's_sign": {"agree": 2, "disagree": 0}, "on_each_pair's_order": {"agree": 1, "disagree": 0}, "mean_difference": -28.9, "mean_absolute_difference_as_percent_of_the_mean_size": 21.1, "mean_absolute_difference_in_changes_between_members_as_percent_of_their_mean_size": 1.5}}}]}